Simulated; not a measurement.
{"material": "P-4m2 AlInAs₂(100) [zincblende (110)] on P4₂/nmc ZrO₂(100)", "family": "junctions of semiconductors and insulators", "design": {"substrate": "ZrO2 P4_2/nmc", "film": "AlInAs2", "fit": 1}, "method": "One abrupt interface between two stoichiometric slabs in vacuum, at 0 K, with the film strained to the substrate. Indices are on the axes of each space group's standard setting. Each crystal was relaxed beforehand in r²SCAN+rVV10 in VASP. The learned potential PET-MAD ranked its faces and endings, and with D3 chose the arrangement, and but for magnetic metals and some other magnets set the film's thinning and inner displacements and each slab's far face, which DFT holds as they are. r²SCAN+rVV10 in our DFT code (PAW, 480 eV, dipole correction) relaxed up to 6 Å on each side of the interface, and the same atoms of each slab alone, for up to three pairs of endings. The values are those of the pair with the highest work of separation less the cost of its two cuts, which is the potential's less what the bare slabs gain in DFT. Band edges are those of the unstrained bulk crystals in HSE06, plus any spin–orbit shift from r²SCAN in VASP, lined up by the atoms' potentials in each slab's middle, and followed to the interface along any field there.", "check_against_measurements": {"summary": "The valence offsets were compared with published measurements on 103 pairs, whatever face was measured, and the conduction offsets on 40, many of them derived from measured gaps. They were 0.91 and 0.93 eV off (root mean square). Half of the valence offsets were within 0.38 eV, but 19 missed by over 1 eV, and the worst by 3.9 eV. Sorted afterwards, those with a face that is said to be made neutral by a partly filled plane, or with a warning of a field, did no better than predicting no change, and those with a gap of over 6 eV were about 1.2 eV off. The work and the dipole are unchecked. About a fifth of the library was added after this comparison: most of its magnets, ordered alloys and semimetals, every crystal of over 24 atoms, and those with Pr, Nd or a noble gas.", "properties": {"valence offset": {"bar": "missed, with a mean error in a change of 0.92 eV, against a bar of 0.35 and 1.76 for predicting no change", "least_change_taken_as_resolved": "0.95 eV"}, "conduction offset": {"bar": "missed, with a mean error in a change of 0.70 eV, against a bar of 0.35 and 1.42 for predicting no change", "least_change_taken_as_resolved": "0.95 eV"}}}, "warnings": ["Under this face, AlInAs₂'s ordered cell has planes with unlike shares of In and Al, where a random alloy's are alike. So its bare levels and the values belong to this ordering and ending, and needn't be the alloy's.", "AlInAs₂ is a small ordered cell, which stands for a crystal whose mixed atoms are usually disordered. Its gap and band edges may differ from a random one's by a few tenths of an eV.", "Nothing tests how far the two crystals would react in time, or whether this interface could be grown. Other faces, endings or oxygen contents can give very different values."], "caution": "Some of these results are doubtful; see the notes after them.", "substrate": {"formula": "ZrO2", "space_group": "P4_2/nmc", "lattice_lengths_A": [3.596, 3.596, 5.201], "face": "(100)", "cells_in_the_ending": 1, "outer_planes_before_relaxing": "ZrO₂, ZrO₂ at 1.8 Å", "on_the_relaxed_bare_face": "each element's outermost atom lies at a depth of 0.0 Å for O and 0.3 Å for Zr", "hse06_gap_eV": 5.69, "r2scan_rvv10_gap_without_spin_orbit_coupling_eV": 4.58, "spin_orbit_coupling_included": true, "bare_ionisation_energy_eV": 7.11, "bare_electron_affinity_eV": 1.42}, "film": {"formula": "AlInAs2", "space_group": "P-4m2", "lattice_lengths_A": [4.14, 4.14, 5.898], "face": "(100)", "cells_in_the_ending": 1, "outer_planes_before_relaxing": "AlAs, InAs at 2.1 Å", "on_the_relaxed_bare_face": "each element's outermost atom lies at a depth of 0.0 Å for As, 0.7 Å for Al and 2.2 Å for In", "note": "The lattice lengths are the unstrained crystal's, and the bare levels the strained film's.", "hse06_gap_eV": 1.4, "r2scan_rvv10_gap_without_spin_orbit_coupling_eV": 1.22, "spin_orbit_coupling_included": true, "bare_ionisation_energy_eV": 5.48, "bare_electron_affinity_eV": 4.08}, "fit": "3 cells of AlInAs₂(100) on 4 of ZrO₂(100), with [011] along [010], in 74.8 Å² and 204 atoms; the film is strained by +2.4% and −0.2% in the plane and −0.5% along its normal", "values": {"valence_offset_eV": 3.96, "conduction_offset_eV": -0.33, "work_of_separation_J_per_m2": 1.07, "shortest_distance_across_A": 1.72, "interface_dipole_eV": 2.33, "alignment": "straddling (type I), with the lower conduction edge in AlInAs₂ and the higher valence edge in AlInAs₂"}, "standard_errors": {}, "definitions": {"valence_offset_eV": "The film's valence edge less the substrate's.", "conduction_offset_eV": "The film's conduction edge less the substrate's.", "work_of_separation_J_per_m2": "The energy to part the interface into two relaxed slabs, with the film still strained.", "shortest_distance_across_A": "The shortest distance between an atom of the substrate and one of the film.", "interface_dipole_eV": "How far joining raises the film's levels against the substrate's, from where a common vacuum level puts them."}, "search": ["the learned potential PET-MAD, with D3's dispersion, relaxed 32 placings of 2 pairs of endings, and has a work of separation of 1.17 J/m² for this one", "ZrO₂ ends, before relaxing and in one cell of its face, in ZrO₂, ZrO₂ at 1.8 Å", "AlInAs₂ ends, before relaxing and in one cell of its face, in AlAs, InAs at 2.1 Å", "AlInAs₂'s indices are on its ordered cell's axes, and its (100) is the (110) face of its parent zincblende"], "other_endings": ["in the same DFT with AlInAs₂ ending in InAs, AlAs at 2.1 Å, which ranks 0.54 J/m² behind: valence offset +3.01 eV, conduction offset −1.28 eV, dipole +1.24 eV and work of separation 0.53 J/m², with a bare ionisation energy of 5.34 eV for AlInAs₂ and In–O nearest across (its joined cell's furthest atom, of O, moved 0.79 Å)"], "bonding": "shortest distance across 1.72 Å (Al–O, the film's atom first); contacts within 1.17 times their covalent radii and 0.7 Å of both atoms' shortest: Al–O 2.7 per nm² at 1.72–1.76 Å, As–Zr 2.7 per nm² at 2.84–2.88 Å", "structure": {"cell_A": [[7.192, 0.0, 0.0], [0.0, 10.402, 0.0], [0.0, 0.0, 57.6]], "symbols": "Zr O O Zr O O Zr O O Zr O O Zr O O Zr O O Zr O O Zr O O Zr O O Zr O O Zr O O Zr O O Zr O O Zr O O Zr O O Zr O O Zr O O Zr O O Zr O O Zr O O Zr O O Zr O O Zr O O Zr O O Zr O O Zr O O Zr O O Zr O O Zr O O Zr O O Zr O O Zr O O Zr O O Zr O O Zr O O Zr O O Zr O O Zr O O Zr O O Zr O O Zr O O Zr O O Zr O O Zr O O In As Al As In As Al As In As Al As In As Al As In As Al As In As Al As In As Al As In As Al As In As Al As In As Al As In As Al As In As Al As In As Al As In As Al As In As Al As In As Al As In As Al As In As Al As", "substrate_atoms": 132, "positions_from_the_learned_potential_A": [[7.19, 2.11, 7.29], [1.8, 0.98, 6.95], [1.8, 3.43, 7.0], [1.8, 9.96, 8.55], [0.0, 0.75, 8.81], [7.19, 3.39, 8.84], [0.0, 2.55, 10.77], [1.8, 1.6, 10.77], [1.8, 4.19, 10.62], [1.8, 0.0, 12.46], [0.0, 1.04, 12.46], [0.0, 3.64, 12.46], [0.0, 2.6, 14.26], [1.8, 1.56, 14.26], [1.8, 4.16, 14.26], [1.8, 0.0, 16.05], [0.0, 1.04, 16.05], [0.0, 3.64, 16.05], [0.0, 2.6, 17.85], [1.8, 1.56, 17.85], [1.8, 4.16, 17.85], [1.8, 0.0, 19.65], [0.0, 1.04, 19.65], [0.0, 3.64, 19.65], [7.16, 2.64, 21.43], [1.8, 1.5, 21.67], [1.78, 4.12, 21.4], [1.81, 0.0, 23.17], [6.99, 1.04, 23.42], [0.07, 3.68, 23.24], [0.14, 2.44, 25.03], [1.78, 1.12, 24.93], [1.78, 3.78, 25.16], [7.19, 7.31, 7.29], [1.8, 6.18, 6.95], [1.8, 8.63, 7.0], [1.8, 4.76, 8.55], [0.0, 5.95, 8.81], [7.19, 8.59, 8.84], [0.0, 7.75, 10.77], [1.8, 6.8, 10.77], [1.8, 9.39, 10.62], [1.8, 5.2, 12.46], [0.0, 6.24, 12.46], [0.0, 8.84, 12.46], [0.0, 7.8, 14.26], [1.8, 6.76, 14.26], [1.8, 9.36, 14.26], [1.8, 5.2, 16.05], [0.0, 6.24, 16.05], [0.0, 8.84, 16.05], [0.0, 7.8, 17.85], [1.8, 6.76, 17.85], [1.8, 9.36, 17.85], [1.8, 5.2, 19.65], [0.0, 6.24, 19.65], [0.0, 8.84, 19.65], [0.02, 7.74, 21.4], [1.8, 6.69, 21.51], [1.81, 9.33, 21.36], [1.8, 5.16, 23.28], [7.07, 6.19, 23.17], [0.36, 8.82, 23.32], [7.08, 7.51, 24.87], [1.81, 6.72, 24.83], [3.45, 8.43, 26.55], [3.6, 2.11, 7.29], [5.39, 0.98, 6.95], [5.39, 3.43, 7.0], [5.39, 9.96, 8.55], [3.6, 0.75, 8.81], [3.59, 3.39, 8.84], [3.6, 2.55, 10.77], [5.39, 1.6, 10.77], [5.39, 4.19, 10.62], [5.39, 0.0, 12.46], [3.6, 1.04, 12.46], [3.6, 3.64, 12.46], [3.6, 2.6, 14.26], [5.39, 1.56, 14.26], [5.39, 4.16, 14.26], [5.39, 0.0, 16.05], [3.6, 1.04, 16.05], [3.6, 3.64, 16.05], [3.6, 2.6, 17.85], [5.39, 1.56, 17.85], [5.39, 4.16, 17.85], [5.39, 0.0, 19.65], [3.6, 1.04, 19.65], [3.6, 3.64, 19.65], [3.63, 2.63, 21.41], [5.38, 1.55, 21.38], [5.37, 4.12, 21.5], [5.39, 10.21, 23.28], [3.8, 1.05, 23.5], [3.44, 3.64, 23.23], [3.35, 2.49, 25.03], [6.68, 1.85, 26.74], [5.31, 3.28, 24.88], [3.6, 7.31, 7.29], [5.39, 6.18, 6.95], [5.39, 8.63, 7.0], [5.39, 4.76, 8.55], [3.6, 5.95, 8.81], [3.59, 8.59, 8.84], [3.6, 7.75, 10.77], [5.39, 6.8, 10.77], [5.39, 9.39, 10.62], [5.39, 5.2, 12.46], [3.6, 6.24, 12.46], [3.6, 8.84, 12.46], [3.6, 7.8, 14.26], [5.39, 6.76, 14.26], [5.39, 9.36, 14.26], [5.39, 5.2, 16.05], [3.6, 6.24, 16.05], [3.6, 8.84, 16.05], [3.6, 7.8, 17.85], [5.39, 6.76, 17.85], [5.39, 9.36, 17.85], [5.39, 5.2, 19.65], [3.6, 6.24, 19.65], [3.6, 8.84, 19.65], [3.59, 7.73, 21.41], [5.4, 6.83, 21.24], [5.42, 9.31, 21.52], [5.37, 4.84, 23.49], [3.71, 6.14, 23.14], [3.36, 8.86, 23.31], [3.78, 7.55, 24.9], [5.44, 6.31, 25.08], [5.5, 8.91, 24.79], [6.24, 9.51, 50.0], [3.93, 8.55, 50.65], [2.99, 9.24, 48.49], [0.71, 8.27, 48.43], [6.59, 9.26, 46.34], [4.08, 8.45, 46.38], [3.0, 9.24, 44.31], [0.71, 8.27, 44.31], [6.6, 9.25, 42.25], [4.1, 8.43, 42.25], [3.0, 9.24, 40.19], [0.71, 8.27, 40.19], [6.6, 9.25, 38.13], [4.1, 8.43, 38.13], [3.0, 9.24, 36.07], [0.71, 8.27, 36.07], [6.6, 9.25, 34.02], [4.1, 8.43, 34.01], [2.94, 9.26, 31.99], [0.65, 8.29, 31.9], [6.47, 9.25, 29.79], [3.98, 8.46, 29.95], [2.84, 9.28, 27.91], [0.49, 8.3, 27.63], [1.45, 2.57, 50.0], [6.33, 1.61, 50.65], [5.39, 2.3, 48.49], [3.1, 1.34, 48.43], [1.79, 2.33, 46.34], [6.48, 1.51, 46.38], [5.39, 2.31, 44.31], [3.11, 1.34, 44.31], [1.8, 2.31, 42.25], [6.5, 1.5, 42.25], [5.39, 2.31, 40.19], [3.11, 1.34, 40.19], [1.8, 2.31, 38.13], [6.5, 1.5, 38.13], [5.39, 2.31, 36.07], [3.11, 1.34, 36.07], [1.8, 2.31, 34.02], [6.5, 1.5, 34.01], [5.41, 2.32, 31.98], [3.12, 1.36, 31.94], [1.93, 2.29, 29.74], [6.65, 1.46, 30.07], [5.61, 2.3, 28.05], [3.32, 1.39, 27.68], [3.84, 6.04, 50.0], [1.53, 5.08, 50.65], [0.59, 5.77, 48.49], [5.5, 4.8, 48.43], [4.19, 5.79, 46.34], [1.68, 4.98, 46.38], [0.6, 5.77, 44.31], [5.51, 4.8, 44.31], [4.2, 5.78, 42.25], [1.7, 4.97, 42.25], [0.6, 5.77, 40.19], [5.51, 4.8, 40.19], [4.2, 5.78, 38.13], [1.7, 4.97, 38.13], [0.6, 5.77, 36.07], [5.51, 4.8, 36.07], [4.2, 5.78, 34.02], [1.7, 4.97, 34.01], [0.59, 5.78, 31.98], [5.49, 4.83, 31.96], [4.21, 5.83, 29.85], [1.74, 4.94, 29.96], [0.23, 5.97, 28.37], [5.42, 4.78, 27.81]], "relaxed_positions_A": [[7.19, 2.11, 7.29], [1.8, 0.98, 6.95], [1.8, 3.43, 7.0], [1.8, 9.96, 8.55], [0.0, 0.75, 8.81], [7.19, 3.39, 8.84], [0.0, 2.55, 10.77], [1.8, 1.6, 10.77], [1.8, 4.19, 10.62], [1.8, 0.0, 12.46], [0.0, 1.04, 12.46], [0.0, 3.64, 12.46], [0.0, 2.6, 14.26], [1.8, 1.56, 14.26], [1.8, 4.16, 14.26], [1.8, 0.0, 16.05], [0.0, 1.04, 16.05], [0.0, 3.64, 16.05], [0.0, 2.6, 17.85], [1.8, 1.56, 17.85], [1.8, 4.16, 17.85], [1.8, 0.0, 19.65], [0.0, 1.04, 19.65], [0.0, 3.64, 19.65], [7.15, 2.65, 21.46], [1.8, 1.52, 21.64], [1.78, 4.13, 21.39], [1.82, 0.03, 23.17], [6.98, 1.08, 23.39], [0.09, 3.72, 23.24], [0.13, 2.46, 25.05], [1.78, 1.15, 24.91], [1.78, 3.8, 25.18], [7.19, 7.31, 7.29], [1.8, 6.18, 6.95], [1.8, 8.63, 7.0], [1.8, 4.76, 8.55], [0.0, 5.95, 8.81], [7.19, 8.59, 8.84], [0.0, 7.75, 10.77], [1.8, 6.8, 10.77], [1.8, 9.39, 10.62], [1.8, 5.2, 12.46], [0.0, 6.24, 12.46], [0.0, 8.84, 12.46], [0.0, 7.8, 14.26], [1.8, 6.76, 14.26], [1.8, 9.36, 14.26], [1.8, 5.2, 16.05], [0.0, 6.24, 16.05], [0.0, 8.84, 16.05], [0.0, 7.8, 17.85], [1.8, 6.76, 17.85], [1.8, 9.36, 17.85], [1.8, 5.2, 19.65], [0.0, 6.24, 19.65], [0.0, 8.84, 19.65], [0.02, 7.76, 21.44], [1.8, 6.71, 21.48], [1.8, 9.34, 21.36], [1.79, 5.18, 23.29], [7.06, 6.23, 23.14], [0.36, 8.86, 23.35], [7.07, 7.54, 24.9], [1.81, 6.72, 24.8], [3.45, 8.44, 26.55], [3.6, 2.11, 7.29], [5.39, 0.98, 6.95], [5.39, 3.43, 7.0], [5.39, 9.96, 8.55], [3.6, 0.75, 8.81], [3.59, 3.39, 8.84], [3.6, 2.55, 10.77], [5.39, 1.6, 10.77], [5.39, 4.19, 10.62], [5.39, 0.0, 12.46], [3.6, 1.04, 12.46], [3.6, 3.64, 12.46], [3.6, 2.6, 14.26], [5.39, 1.56, 14.26], [5.39, 4.16, 14.26], [5.39, 0.0, 16.05], [3.6, 1.04, 16.05], [3.6, 3.64, 16.05], [3.6, 2.6, 17.85], [5.39, 1.56, 17.85], [5.39, 4.16, 17.85], [5.39, 0.0, 19.65], [3.6, 1.04, 19.65], [3.6, 3.64, 19.65], [3.62, 2.65, 21.45], [5.38, 1.57, 21.36], [5.38, 4.14, 21.49], [5.39, 10.23, 23.29], [3.8, 1.1, 23.46], [3.43, 3.69, 23.24], [3.33, 2.51, 25.07], [6.65, 1.82, 26.72], [5.31, 3.29, 24.83], [3.6, 7.31, 7.29], [5.39, 6.18, 6.95], [5.39, 8.63, 7.0], [5.39, 4.76, 8.55], [3.6, 5.95, 8.81], [3.59, 8.59, 8.84], [3.6, 7.75, 10.77], [5.39, 6.8, 10.77], [5.39, 9.39, 10.62], [5.39, 5.2, 12.46], [3.6, 6.24, 12.46], [3.6, 8.84, 12.46], [3.6, 7.8, 14.26], [5.39, 6.76, 14.26], [5.39, 9.36, 14.26], [5.39, 5.2, 16.05], [3.6, 6.24, 16.05], [3.6, 8.84, 16.05], [3.6, 7.8, 17.85], [5.39, 6.76, 17.85], [5.39, 9.36, 17.85], [5.39, 5.2, 19.65], [3.6, 6.24, 19.65], [3.6, 8.84, 19.65], [3.59, 7.74, 21.44], [5.4, 6.85, 21.21], [5.42, 9.33, 21.53], [5.37, 4.87, 23.49], [3.72, 6.18, 23.1], [3.35, 8.89, 23.31], [3.76, 7.57, 24.91], [5.43, 6.32, 25.06], [5.49, 8.91, 24.78], [6.27, 9.48, 50.01], [3.96, 8.52, 50.66], [3.02, 9.21, 48.5], [0.73, 8.24, 48.44], [6.62, 9.23, 46.35], [4.11, 8.42, 46.39], [3.02, 9.21, 44.32], [0.74, 8.24, 44.32], [6.62, 9.22, 42.26], [4.13, 8.41, 42.26], [3.02, 9.21, 40.2], [0.74, 8.24, 40.2], [6.62, 9.22, 38.14], [4.13, 8.41, 38.14], [3.02, 9.21, 36.08], [0.74, 8.24, 36.08], [6.62, 9.22, 34.02], [4.13, 8.41, 34.02], [2.98, 9.23, 32.0], [0.67, 8.25, 31.89], [6.49, 9.23, 29.81], [4.01, 8.43, 29.94], [2.84, 9.27, 27.93], [0.49, 8.27, 27.61], [1.47, 2.55, 50.01], [6.35, 1.59, 50.66], [5.42, 2.27, 48.5], [3.13, 1.31, 48.44], [1.82, 2.3, 46.35], [6.51, 1.49, 46.39], [5.42, 2.28, 44.32], [3.14, 1.31, 44.32], [1.83, 2.29, 42.26], [6.53, 1.47, 42.26], [5.42, 2.28, 40.2], [3.14, 1.31, 40.2], [1.83, 2.29, 38.14], [6.53, 1.47, 38.14], [5.42, 2.28, 36.08], [3.14, 1.31, 36.08], [1.83, 2.29, 34.02], [6.53, 1.47, 34.02], [5.45, 2.29, 31.99], [3.15, 1.34, 31.93], [1.96, 2.27, 29.76], [6.68, 1.43, 30.05], [5.63, 2.31, 28.06], [3.34, 1.38, 27.67], [3.87, 6.01, 50.01], [1.56, 5.05, 50.66], [0.62, 5.74, 48.5], [5.53, 4.78, 48.44], [4.22, 5.77, 46.35], [1.71, 4.95, 46.39], [0.63, 5.74, 44.32], [5.53, 4.78, 44.32], [4.23, 5.75, 42.26], [1.73, 4.94, 42.26], [0.63, 5.74, 40.2], [5.53, 4.78, 40.2], [4.23, 5.75, 38.14], [1.73, 4.94, 38.14], [0.63, 5.74, 36.08], [5.53, 4.78, 36.08], [4.23, 5.75, 34.02], [1.73, 4.94, 34.02], [0.62, 5.75, 31.99], [5.51, 4.8, 31.95], [4.25, 5.79, 29.84], [1.77, 4.92, 29.94], [0.25, 5.91, 28.33], [5.41, 4.78, 27.72]], "largest_force_eV_per_A": 0.065}, "notes_on_the_results": {"warnings": ["The joined cell has rearranged, moving an atom of O in ZrO₂ by 2.4 Å, and another search could end elsewhere.", "The crystals have begun to react or mix, and the values include that. These atoms have lost at least half of their shortest bonds to their own crystal, and are bonded to the other: 2 O of ZrO₂ (from Zr to Al)."]}, "run_times": ["structure search with the learned potential PET-MAD and D3 (204 atoms): 857 s on 16 vCPUs (AMD EPYC).", "r²SCAN+rVV10 potentials and edges of a bulk crystal in our DFT code, 2 runs (4 to 6 atoms): 4 s each on 16 vCPUs (AMD EPYC).", "HSE06 band edges of a bulk crystal in our DFT code, 2 runs (4 to 6 atoms): 6 to 7 s each on 16 vCPUs (AMD EPYC).", "r²SCAN+rVV10 relaxation of a slab in our DFT code, 5 runs (72 to 204 atoms): 70 to 651 s each on 16 vCPUs (AMD EPYC, Intel Xeon).", "r²SCAN+rVV10 single point of a slab in our DFT code, 5 runs (72 to 204 atoms): 42 to 271 s each on 16 vCPUs (AMD EPYC, Intel Xeon)."]}